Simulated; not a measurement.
{"material": "C2/c CaAl₄O₇(11-1) on I4/mmm Bi₂O₂Se(103)", "family": "junctions of semiconductors and insulators", "design": {"substrate": "Bi2O2Se", "film": "CaAl4O7", "fit": 1}, "method": "One abrupt interface between two stoichiometric slabs in vacuum, at 0 K, with the film strained to the substrate. Indices are on the axes of each space group's standard setting. Each crystal was relaxed beforehand in r²SCAN+rVV10 in VASP. The learned potential PET-MAD ranked its faces and endings, and with D3 chose the arrangement, and but for magnetic metals and some other magnets set the film's thinning and inner displacements and each slab's far face, which DFT holds as they are. r²SCAN+rVV10 in our DFT code (PAW, 480 eV, dipole correction) relaxed up to 6 Å on each side of the interface, and the same atoms of each slab alone, for up to three pairs of endings. The values are those of the pair with the highest work of separation less the cost of its two cuts, which is the potential's less what the bare slabs gain in DFT. Band edges are those of the unstrained bulk crystals in HSE06, plus any spin–orbit shift, lined up by the atoms' potentials in each slab's middle, and followed to the interface along any field there. The spin–orbit shifts of Bi₂O₂Se are HSE06's own, on that build. They're how far the whole zone's edges move, against the mean potential, when the coupling is turned on.", "check_against_measurements": {"summary": "The valence offsets were compared with published measurements on 103 pairs, whatever face was measured, and the conduction offsets on 40, many of them derived from measured gaps. They were 0.91 and 0.93 eV off (root mean square). Half of the valence offsets were within 0.38 eV, but 19 missed by over 1 eV, and the worst by 3.9 eV. Sorted afterwards, those with a face that is said to be made neutral by a partly filled plane, or with a warning of a field, did no better than predicting no change, and those with a gap of over 6 eV were about 1.2 eV off. The work and the dipole are unchecked. About a fifth of the library was added after this comparison: most of its magnets, ordered alloys and semimetals, every crystal of over 24 atoms, and those with Pr, Nd or a noble gas.", "properties": {"valence offset": {"bar": "missed, with a mean error in a change of 0.92 eV, against a bar of 0.35 and 1.76 for predicting no change", "least_change_taken_as_resolved": "0.95 eV"}, "conduction offset": {"bar": "missed, with a mean error in a change of 0.70 eV, against a bar of 0.35 and 1.42 for predicting no change", "least_change_taken_as_resolved": "0.95 eV"}}}, "known_limit": "Our DFT code often warns that a k-mesh, which is shifted off Γ, lacks the crystal's symmetry. For 107 bulk crystals with that warning, the HSE06 gaps were within 0.1 eV of VASP's. Its effect on the slabs is untested.", "warnings": ["Nothing tests how far the two crystals would react in time, or whether this interface could be grown. Other faces, endings or oxygen contents can give very different values."], "caution": "Some of these results are doubtful; see the notes after them.", "substrate": {"formula": "Bi2O2Se", "space_group": "I4/mmm", "lattice_lengths_A": [3.884, 3.884, 12.224], "face": "(103)", "cells_in_the_ending": 1, "outer_planes_before_relaxing": "O, BiSe at 0.6 Å, Bi at 0.9 Å, O at 1.4 Å", "on_the_relaxed_bare_face": "each element's outermost atom lies at a depth of 0.0 Å for O, 0.6 Å for Bi and 0.8 Å for Se", "hse06_gap_eV": 0.86, "r2scan_rvv10_gap_without_spin_orbit_coupling_eV": 0.85, "spin_orbit_coupling_included": true, "bare_ionisation_energy_eV": 5.47, "bare_electron_affinity_eV": 4.62}, "film": {"formula": "CaAl4O7", "space_group": "C2/c", "lattice_lengths_A": [12.825, 8.862, 5.441], "face": "(11-1)", "cells_in_the_ending": 1, "outer_planes_before_relaxing": "Ca, O at 0.7 Å, Al₂O₂ at 1.2 Å, O₂ at 1.5 Å", "on_the_relaxed_bare_face": "each element's outermost atom lies at a depth of 0.0 Å for O, 0.2 Å for Ca and 0.5 Å for Al", "note": "The lattice lengths are the unstrained crystal's, and the bare levels the strained film's.", "hse06_gap_eV": 5.88, "r2scan_rvv10_gap_without_spin_orbit_coupling_eV": 4.73, "spin_orbit_coupling_included": false, "bare_ionisation_energy_eV": 7.23, "bare_electron_affinity_eV": 1.35}, "fit": "1 cell of CaAl₄O₇(11-1) on 2 of Bi₂O₂Se(103), with [1-10] along [010], in 65.6 Å² and 176 atoms; the film is strained by +4.2% and −2.1% in the plane and −0.5% along its normal", "values": {"valence_offset_eV": -2.29, "conduction_offset_eV": 2.73, "work_of_separation_J_per_m2": 1.56, "shortest_distance_across_A": 1.8, "interface_dipole_eV": -0.53, "alignment": "straddling (type I), with the lower conduction edge in Bi₂O₂Se and the higher valence edge in Bi₂O₂Se"}, "standard_errors": {}, "definitions": {"valence_offset_eV": "The film's valence edge less the substrate's.", "conduction_offset_eV": "The film's conduction edge less the substrate's.", "work_of_separation_J_per_m2": "The energy to part the interface into two relaxed slabs, with the film still strained.", "shortest_distance_across_A": "The shortest distance between an atom of the substrate and one of the film.", "interface_dipole_eV": "How far joining raises the film's levels against the substrate's, from where a common vacuum level puts them."}, "search": ["the learned potential PET-MAD, with D3's dispersion, relaxed 48 placings of 3 pairs of endings, and has a work of separation of 1.59 J/m² for this one", "Bi₂O₂Se ends, before relaxing and in one cell of its face, in O, BiSe at 0.6 Å, Bi at 0.9 Å, O at 1.4 Å", "CaAl₄O₇ ends, before relaxing and in one cell of its face, in Ca, O at 0.7 Å, Al₂O₂ at 1.2 Å, O₂ at 1.5 Å"], "other_endings": null, "bonding": "shortest distance across 1.80 Å (Al–O, the film's atom first); contacts within 1.17 times their covalent radii and 0.7 Å of both atoms' shortest: Al–O 1.5 per nm² at 1.80 Å, O–Bi 1.5 per nm² at 2.11 Å, Al–Se 1.5 per nm² at 2.44 Å, Ca–Se 1.5 per nm² at 2.80 Å", "structure": {"cell_A": [[-7.769, 0.0, 0.0], [-1.942, -8.444, 0.0], [0.0, 0.0, 53.76]], "symbols": "O Bi Se Bi O O Bi Se Bi O O Bi Se Bi O O Bi Se Bi O O Bi Se Bi O O Bi Se Bi O O Bi Se Bi O O Bi Se Bi O O Bi Se Bi O O Bi Se Bi O O Bi Se Bi O O Bi Se Bi O O Bi Se Bi O O Bi Se Bi O O Bi Se Bi O O Bi Se Bi O Ca O O Al O Al O O Al O Al O O Al O Al O O Al O Al O O Ca Ca O O Al O Al O O Al O Al O O Al O Al O O Al O Al O O Ca Ca O O Al O Al O O Al O Al O O Al O Al O O Al O Al O O Ca Ca O O Al O Al O O Al O Al O O Al O Al O O Al O Al O O Ca", "substrate_atoms": 80, "positions_from_the_learned_potential_A": [[-3.91, -1.76, 7.05], [-3.91, -4.0, 7.58], [-5.84, -6.45, 7.84], [-5.91, -0.92, 7.88], [-5.85, -3.07, 8.38], [-3.89, -4.31, 9.77], [-3.89, -6.6, 10.17], [-3.86, -0.81, 10.4], [-5.84, -3.46, 10.72], [-5.83, -5.65, 11.19], [-3.88, -7.04, 12.56], [-5.83, -0.85, 13.09], [-3.88, -3.49, 13.26], [-5.83, -6.13, 13.43], [-5.83, -8.38, 13.96], [-5.83, -1.27, 15.37], [-5.83, -3.53, 15.9], [-3.88, -6.17, 16.07], [-3.88, -0.36, 16.24], [-3.88, -2.62, 16.77], [-5.83, -3.96, 18.18], [-5.83, -6.21, 18.71], [-5.83, -0.4, 18.88], [-3.88, -3.04, 19.05], [-3.88, -5.3, 19.58], [-5.83, -6.64, 20.99], [-3.88, -0.44, 21.53], [-5.83, -3.08, 21.69], [-3.88, -5.72, 21.86], [-3.88, -7.98, 22.4], [-3.89, -0.87, 23.77], [-3.91, -3.12, 24.33], [-5.83, -5.77, 24.45], [-1.96, -0.03, 24.67], [-5.8, -2.17, 25.21], [-3.91, -3.56, 26.6], [-3.5, -5.82, 26.91], [-3.85, -0.09, 27.01], [-5.83, -2.47, 27.54], [-5.86, -4.54, 28.46], [-7.8, -1.76, 7.05], [-7.79, -4.0, 7.58], [-1.95, -6.45, 7.84], [-2.02, -0.92, 7.88], [-1.96, -3.07, 8.38], [-7.78, -4.31, 9.77], [-7.77, -6.6, 10.17], [-7.74, -0.81, 10.4], [-1.95, -3.46, 10.72], [-1.95, -5.65, 11.19], [-7.77, -7.04, 12.56], [-1.94, -0.85, 13.09], [-7.77, -3.49, 13.26], [-1.94, -6.13, 13.43], [-1.94, -8.38, 13.96], [-1.94, -1.27, 15.37], [-1.94, -3.53, 15.9], [-7.77, -6.17, 16.07], [-7.77, -0.36, 16.24], [-7.77, -2.62, 16.77], [-1.94, -3.96, 18.18], [-1.94, -6.21, 18.71], [-1.94, -0.4, 18.88], [-7.77, -3.04, 19.05], [-7.77, -5.3, 19.58], [-1.94, -6.64, 20.99], [-7.77, -0.44, 21.53], [-1.94, -3.08, 21.69], [-7.77, -5.72, 21.86], [-7.77, -7.98, 22.4], [-7.76, -0.9, 23.81], [-7.73, -3.1, 24.45], [-2.0, -5.75, 24.58], [-7.71, -8.36, 24.69], [-1.96, -2.25, 25.22], [-7.68, -3.38, 26.72], [-7.57, -5.68, 27.48], [-1.98, -8.34, 27.34], [-2.09, -2.67, 27.56], [-1.83, -4.88, 27.91], [-5.94, -1.25, 46.49], [-3.59, -1.51, 46.71], [-8.63, -5.75, 46.36], [-2.16, -0.36, 46.2], [-0.34, -0.02, 46.31], [-7.54, -4.64, 45.72], [-4.91, -7.32, 46.05], [-7.51, -2.91, 45.89], [-9.21, -7.12, 45.46], [-2.11, -1.44, 44.73], [-3.54, -2.4, 45.17], [-3.37, -4.06, 44.8], [-6.35, -5.27, 44.69], [-5.94, -6.97, 44.75], [-7.57, -7.9, 44.88], [-0.57, -2.19, 44.5], [-2.04, -6.51, 43.94], [-5.04, -2.04, 44.32], [-2.35, -4.82, 43.66], [-7.51, -1.0, 43.57], [-5.82, -0.68, 43.55], [-0.93, -3.64, 43.44], [-5.24, -7.41, 43.18], [-5.34, -4.24, 42.96], [-3.07, -7.93, 42.42], [-3.27, -4.86, 42.16], [-5.35, -0.26, 41.9], [-8.39, -2.96, 41.78], [-6.65, -2.75, 41.64], [-6.04, -7.42, 41.63], [-1.59, -1.58, 41.41], [-6.48, -5.76, 41.36], [-5.79, -1.54, 40.69], [-1.02, -4.26, 40.62], [-2.57, -5.21, 40.62], [-2.16, -6.91, 40.42], [-5.06, -8.04, 40.32], [-2.71, -1.29, 40.11], [-4.25, -2.24, 40.11], [-7.25, -4.96, 40.04], [-6.56, -0.74, 39.37], [-3.69, -4.92, 39.33], [-8.95, -7.52, 39.11], [-6.39, -3.75, 39.09], [-4.65, -3.55, 38.94], [-7.66, -6.25, 38.84], [-2.02, -1.57, 38.53], [-4.25, -7.01, 38.35], [-7.66, -2.15, 37.8], [-2.12, -7.59, 37.62], [-4.25, -2.91, 37.32], [-7.26, -5.61, 37.21], [-5.52, -5.41, 37.06], [-2.96, -1.64, 37.05], [-8.23, -4.24, 36.83], [-5.35, -8.42, 36.78], [-4.66, -4.2, 36.12], [-7.66, -6.93, 36.04], [-9.21, -7.87, 36.04], [-6.85, -1.12, 35.84], [-1.98, -2.25, 35.74], [-1.58, -3.96, 35.53], [-3.12, -4.9, 35.54], [-6.12, -7.62, 35.46], [-5.43, -3.4, 34.79], [-2.56, -7.58, 34.75], [-5.87, -1.74, 34.51], [-5.27, -6.44, 34.47], [-3.53, -6.22, 34.39], [-4.57, -0.47, 34.24], [-8.61, -4.2, 34.0], [-1.15, -1.25, 33.76], [-6.55, -4.83, 33.15], [-6.75, -1.73, 32.97], [-3.1, -5.56, 32.78], [-6.05, -8.32, 32.63], [-4.32, -8.06, 32.4], [-1.82, -4.3, 32.56], [-6.95, -6.99, 32.0], [-2.34, -2.67, 32.27], [-3.43, -6.8, 31.56], [-4.43, -1.13, 31.35], [-6.01, -2.08, 31.41], [-5.59, -3.78, 31.37], [-8.55, -4.89, 31.35], [-8.23, -6.49, 30.89], [-1.96, -7.52, 30.87], [-2.99, -2.11, 30.79], [-4.31, -6.1, 30.22], [-6.85, -1.63, 29.96], [-4.85, -4.45, 29.94], [-1.97, -0.97, 29.9], [-0.3, -0.43, 29.71], [-3.62, -3.2, 29.56], [-7.54, -6.72, 29.32], [-5.68, -7.82, 29.71]], "relaxed_positions_A": [[-3.91, -1.76, 7.05], [-3.91, -4.0, 7.58], [-5.84, -6.45, 7.84], [-5.91, -0.92, 7.88], [-5.85, -3.07, 8.38], [-3.89, -4.31, 9.77], [-3.89, -6.6, 10.17], [-3.86, -0.81, 10.4], [-5.84, -3.46, 10.72], [-5.83, -5.65, 11.19], [-3.88, -7.04, 12.56], [-5.83, -0.85, 13.09], [-3.88, -3.49, 13.26], [-5.83, -6.13, 13.43], [-5.83, -8.38, 13.96], [-5.83, -1.27, 15.37], [-5.83, -3.53, 15.9], [-3.88, -6.17, 16.07], [-3.88, -0.36, 16.24], [-3.88, -2.62, 16.77], [-5.83, -3.96, 18.18], [-5.83, -6.21, 18.71], [-5.83, -0.4, 18.88], [-3.88, -3.04, 19.05], [-3.88, -5.3, 19.58], [-5.83, -6.64, 20.99], [-3.88, -0.44, 21.53], [-5.83, -3.08, 21.69], [-3.88, -5.72, 21.86], [-3.88, -7.98, 22.4], [-3.89, -0.87, 23.78], [-3.9, -3.11, 24.35], [-5.81, -5.78, 24.47], [-1.95, -0.01, 24.66], [-5.8, -2.17, 25.22], [-3.9, -3.56, 26.61], [-3.51, -5.78, 26.97], [-3.83, -0.12, 27.02], [-5.83, -2.48, 27.54], [-5.85, -4.55, 28.46], [-7.8, -1.76, 7.05], [-7.79, -4.0, 7.58], [-1.95, -6.45, 7.84], [-2.02, -0.92, 7.88], [-1.96, -3.07, 8.38], [-7.78, -4.31, 9.77], [-7.77, -6.6, 10.17], [-7.74, -0.81, 10.4], [-1.95, -3.46, 10.72], [-1.95, -5.65, 11.19], [-7.77, -7.04, 12.56], [-1.94, -0.85, 13.09], [-7.77, -3.49, 13.26], [-1.94, -6.13, 13.43], [-1.94, -8.38, 13.96], [-1.94, -1.27, 15.37], [-1.94, -3.53, 15.9], [-7.77, -6.17, 16.07], [-7.77, -0.36, 16.24], [-7.77, -2.62, 16.77], [-1.94, -3.96, 18.18], [-1.94, -6.21, 18.71], [-1.94, -0.4, 18.88], [-7.77, -3.04, 19.05], [-7.77, -5.3, 19.58], [-1.94, -6.64, 20.99], [-7.77, -0.44, 21.53], [-1.94, -3.08, 21.69], [-7.77, -5.72, 21.86], [-7.77, -7.98, 22.4], [-7.76, -0.9, 23.81], [-7.73, -3.09, 24.45], [-2.02, -5.75, 24.62], [-7.7, -8.37, 24.68], [-1.95, -2.25, 25.23], [-7.68, -3.39, 26.72], [-7.59, -5.69, 27.47], [-1.98, -8.36, 27.36], [-2.07, -2.65, 27.55], [-1.83, -4.89, 27.94], [-5.95, -1.25, 46.51], [-3.61, -1.51, 46.73], [-8.64, -5.74, 46.38], [-2.18, -0.36, 46.21], [-0.35, -0.02, 46.32], [-7.56, -4.63, 45.74], [-4.92, -7.32, 46.06], [-7.53, -2.91, 45.9], [-9.23, -7.11, 45.47], [-2.12, -1.43, 44.75], [-3.55, -2.4, 45.18], [-3.39, -4.05, 44.81], [-6.37, -5.26, 44.7], [-5.95, -6.96, 44.76], [-7.58, -7.9, 44.89], [-0.59, -2.19, 44.51], [-2.05, -6.51, 43.96], [-5.06, -2.03, 44.33], [-2.37, -4.82, 43.67], [-7.53, -1.0, 43.58], [-5.83, -0.68, 43.56], [-0.94, -3.64, 43.45], [-5.26, -7.4, 43.19], [-5.35, -4.24, 42.97], [-3.08, -7.93, 42.44], [-3.28, -4.86, 42.18], [-5.37, -0.25, 41.91], [-8.4, -2.95, 41.79], [-6.67, -2.75, 41.65], [-6.05, -7.42, 41.64], [-1.6, -1.57, 41.42], [-6.5, -5.75, 41.37], [-5.81, -1.54, 40.71], [-1.04, -4.26, 40.63], [-2.58, -5.2, 40.63], [-2.17, -6.9, 40.43], [-5.07, -8.03, 40.33], [-2.72, -1.29, 40.13], [-4.26, -2.23, 40.13], [-7.26, -4.95, 40.05], [-6.57, -0.74, 39.38], [-3.7, -4.92, 39.34], [-8.96, -7.52, 39.12], [-6.4, -3.74, 39.11], [-4.66, -3.55, 38.95], [-7.68, -6.25, 38.85], [-2.03, -1.56, 38.54], [-4.26, -7.01, 38.37], [-7.67, -2.15, 37.82], [-2.14, -7.59, 37.64], [-4.26, -2.91, 37.33], [-7.28, -5.61, 37.22], [-5.54, -5.41, 37.07], [-2.98, -1.63, 37.06], [-8.24, -4.24, 36.84], [-5.37, -8.42, 36.79], [-4.68, -4.2, 36.13], [-7.68, -6.92, 36.05], [-9.22, -7.86, 36.05], [-6.87, -1.12, 35.85], [-2.0, -2.25, 35.75], [-1.59, -3.95, 35.55], [-3.13, -4.9, 35.55], [-6.13, -7.62, 35.47], [-5.44, -3.4, 34.8], [-2.57, -7.58, 34.76], [-5.88, -1.74, 34.52], [-5.28, -6.44, 34.49], [-3.54, -6.21, 34.39], [-4.59, -0.47, 34.25], [-8.63, -4.21, 34.01], [-1.17, -1.24, 33.77], [-6.57, -4.84, 33.16], [-6.76, -1.73, 32.99], [-3.11, -5.56, 32.79], [-6.06, -8.32, 32.64], [-4.33, -8.06, 32.4], [-1.84, -4.29, 32.57], [-6.97, -6.99, 32.01], [-2.35, -2.67, 32.3], [-3.44, -6.8, 31.56], [-4.44, -1.14, 31.37], [-6.02, -2.09, 31.43], [-5.61, -3.78, 31.39], [-8.56, -4.88, 31.36], [-8.23, -6.49, 30.89], [-1.97, -7.51, 30.87], [-3.0, -2.11, 30.81], [-4.32, -6.11, 30.23], [-6.87, -1.63, 29.98], [-4.86, -4.45, 29.96], [-1.97, -0.97, 29.92], [-0.31, -0.44, 29.73], [-3.64, -3.2, 29.58], [-7.54, -6.7, 29.33], [-5.7, -7.83, 29.72]], "largest_force_eV_per_A": 0.073}, "notes_on_the_results": {"warnings": ["Alone, the slab of CaAl₄O₇ has rearranged, moving an atom of Ca by 1.2 Å, much as in the joined cell. Its bare levels are that slab's, and the work is measured against it.", "The comparison with measurements had no search of the whole zone, and took every spin–orbit shift from r²SCAN, so it doesn't test how the edges of Bi₂O₂Se are found here."], "why_null": "Values of other_endings that aren't known to be sound are left out."}, "run_times": ["structure search with the learned potential PET-MAD and D3 (176 atoms): 937 s on 16 vCPUs (AMD EPYC).", "r²SCAN+rVV10 potentials and edges of a bulk crystal in our DFT code, 2 runs (5 to 24 atoms): 5 s each on 16 vCPUs (AMD EPYC).", "HSE06 band edges of a bulk crystal in our DFT code, 2 runs (5 to 24 atoms): 6 to 12 s each on 16 vCPUs (AMD EPYC).", "r²SCAN+rVV10 relaxation of a slab in our DFT code, 7 runs (80 to 176 atoms): 37 to 533 s each on 16 vCPUs (AMD EPYC).", "r²SCAN+rVV10 single point of a slab in our DFT code, 7 runs (80 to 176 atoms): 48 to 456 s each on 16 vCPUs (AMD EPYC).", "HSE06 band edges of Bi₂O₂Se, at listed points and over the zone, in our DFT code (5 atoms): 14 s on 16 vCPUs (AMD EPYC).", "HSE06 band edges of Bi₂O₂Se over the zone, without and with spin–orbit coupling, each started from r²SCAN, in our DFT code (5 atoms): 34 s on 16 vCPUs (Intel Xeon).", "HSE06 band edges of CaAl₄O₇, at listed points and over the zone, in our DFT code (24 atoms): 15 s on 16 vCPUs (AMD EPYC)."]}